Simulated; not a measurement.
{"reaction": "WH2Cp2 + AlH3 → WH3Cp + AlH2Cp", "what": "Exchange of ligands in the gas: Cp on W changes places with H on the Al of AlH3.", "abbreviations": {"Cp": "cyclopentadienyl, C5H5"}, "about": "One reaction of two uncharged molecules in the gas. The first is a precursor for atomic layer or chemical vapour deposition, a fragment of one or the product of its earlier exchanges, and the other a co-reactant, etchant, by-product or radical that it may meet. Such reactions run where doses overlap, and are only analogues of those on a surface. The reaction was listed by rule, so the same pair may react faster in another way, and its molecules may never have been made. Each is taken as a monomer, though some, such as BH3 and many of Al's, dimerise. Formulas show which atoms are joined, and no multiple bonds.", "method": {"program": "PySCF 2.15.1, in Gaussian basis sets with density fitting. Elements beyond Kr have scalar-relativistic core potentials, and lighter ones no relativity.", "search": "The learned potential OrbMol-v2 searched each molecule's shapes, conformers and spins. It sought the path from random guesses with the bonds half made, and by drawing the free molecules together, and followed each saddle down on both sides. Isomers of one complex are taken to interconvert freely.", "structures": "The lowest few forms of each molecule and the lowest path's saddles were relaxed in ωB97X-D3(BJ), in def2-TZVP with def2-SVP on C and H. So were that path's intermediates, and the reactants' complex and the deepest one where the potential binds them by over 34 kJ/mol, in one whole spin. That functional also gave the harmonic vibrations (by finite differences), the dipoles, the Mayer bond orders and the Hirshfeld charges, whose free atoms are spherical, spin-restricted Hartree–Fock ones.", "energies": "Single points on those structures in def2-TZVPD, with no counterpoise correction. ωB97M-V is the main method, and each molecule has the spin that is lowest in it. Open shells are unrestricted, and so is a singlet saddle, pair's complex or molecule with a partly filled d shell, where ωB97X-D3(BJ) finds that lower. Those states were tested for stability only in that functional, from which the others start. The d⁰ molecules of Cr, Ru and Os were tested too, unless a doubt says otherwise, but are taken as open shells only where all four functionals prefer that by 8 kJ/mol or more, since exact exchange favours it. Other singlet molecules are restricted and untested. r²SCAN has no exact exchange, and usually puts barriers too low. Spin–orbit coupling is left out, but for the levels of free O, OH and halogen atoms, which are from separate first-order PBE0 runs in our DFT code.", "thermal_terms": "Ideal gases at 1 bar, of rigid rotors with unscaled harmonic vibrations, each in one conformer. The entropy of modes under about 100 cm⁻¹ is damped by Grimme's formula. All the methods share these terms.", "rates": "Transition-state theory from the free reactants over each saddle, with Eckart's tunnelling. That is in series with their meeting, as hard spheres 5 Å across, and with the products' parting, by detailed balance with such a meeting (or for a single product, with its falling apart at kT/h). They're forward rates, in the limit of high pressure, with any complex in a steady state. An error of 10 kJ/mol changes one eightfold at 300 °C. The shared entropies' error can be tenfold too, and isn't in the spread."}, "known_errors": ["Against measurements on small molecules, ωB97M-V missed three of our five marks. Its reaction enthalpies are off by 7 kJ/mol on average (8%) in 27 cases with no transition metal, which passed, and by 20 (24%) in 14 with one, which missed. Its 16 rates of abstraction are off threefold on average, which passed. Its 12 other rates are off twentyfold, and their changes between like cases by 106%, which missed. The worst are its only two of transition metals: Ti(NMe2)4 with NH3 is ten million times too slow, for no known reason, and Fe(CO)4 with H2, which changes spin, 20,000 times too fast. Its 20 activation energies are off by 7 kJ/mol (42%), which missed. In that order CCSD(T), which lacks that Ti case, is off by 6%, 16%, elevenfold, eightfold and 21%. Four more cases have no calculated rate. Nearly all the rates are of silanes and germanes, and none is of Mo, W, Ru, Rh or Ir, nor of an exchange between centres, a silylation, an addition to an oxo or a transfer of O.", "In 47 random cases with a rate, most of them small, a separate search from other random starts gave one over ten times higher in 1 (2%), by 300,000 times, and over ten times lower in 2.", "DFT refines only the potential's lowest saddle for a stage, unless that fails. "], "molecules": {"WH2Cp2": {"spin": "singlet", "reacting_bonds": ["W–C 2.22 Å, order 0.55; summed over that group's 5 donor atoms, 2.46"], "charges_e": ["W +0.17"], "dipole_D": 1.55, "symmetry_number": 2}, "AlH3": {"spin": "singlet", "reacting_bonds": ["Al–H 1.59 Å, order 0.95"], "charges_e": ["Al +0.49"], "dipole_D": 0.0, "symmetry_number": 6}, "WH3Cp": {"spin": "triplet", "other_spins_over_it_kJ_mol": {"singlet": {"ωB97M-V": 0.4, "PW6B95-D3(BJ)": -13.3, "PBE0-D3(BJ)": 0.3, "r²SCAN-D4": 3.3}}, "reacting_bonds": ["W–H 1.74 Å, order 0.94"], "charges_e": ["W +0.27"], "dipole_D": 4.06, "symmetry_number": 1}, "AlH2Cp": {"spin": "singlet", "reacting_bonds": ["Al–C 2.23 Å, order 0.35; summed over that group's 5 donor atoms, 1.88"], "charges_e": ["Al +0.40"], "dipole_D": 1.88, "symmetry_number": 1}}, "reaction_enthalpy_at_298_K_kJ_mol": {"ωB97M-V": 239.0, "PW6B95-D3(BJ)": 252.2, "PBE0-D3(BJ)": 240.9, "r²SCAN-D4": 227.8, "range": "24.4 kJ/mol, 10% of their mean size", "signs": "agree"}, "of_which_zero_point_kJ_mol": -8.5, "reaction_entropy_at_298_K_J_mol_K": 89.1, "ωB97M-V_reaction_free_energy_at_1_bar_kJ_mol": {"100 °C": 205.8, "200 °C": 196.7, "300 °C": 187.6, "400 °C": 178.4}, "paths": [{"whole_spin": "singlet", "tries": 88, "path": "The lowest found. A lower one may exist.", "stages": [{"saddle_between": "the reactants' complex and an intermediate with both the old and the new bonds, by descents in DFT", "imaginary_mode_cm-1": "580i", "enthalpy_over_the_free_reactants_at_298_K_kJ_mol": {"ωB97M-V": 72.9, "PW6B95-D3(BJ)": 58.2, "PBE0-D3(BJ)": 51.7, "r²SCAN-D4": 46.6, "range": "26.3 kJ/mol, 46% of their mean size", "signs": "agree"}, "of_which_zero_point_kJ_mol": 7.8, "entropy_at_298_K_J_mol_K": -150.7, "parting": ["W–C 2.20 Å, order 0.73; summed over that group's 5 donor atoms, 2.52", "Al–H 1.61 Å, order 0.70"], "forming": ["W–H 2.39 Å, order 0.19", "Al–C 2.08 Å, order 0.64"], "other_bonds_between_the_two": ["W–Al 3.07 Å, order 0.22"], "charge_on_the_first_reactants_atoms_e": 0.32, "structure_Å": "W 0.00 0.00 0.00; C 1.05 0.70 -2.04; H 2.00 1.23 -2.04; C -0.23 1.29 -1.96; H -0.45 2.35 -1.93; C -1.19 0.23 -1.94; H -2.27 0.35 -1.94; C -0.50 -1.02 -1.98; H -0.95 -2.00 -2.02; C 0.90 -0.71 -2.02; H 1.72 -1.44 -2.06; C 1.31 -0.40 2.07; H 1.89 -0.60 2.98; C -0.17 -0.28 2.26; H -0.64 0.45 2.92; C -0.85 -1.38 1.70; H -1.91 -1.62 1.81; C 0.06 -2.08 0.87; H -0.18 -2.97 0.28; C 1.34 -1.44 0.98; H 2.27 -1.81 0.55; H -0.58 1.50 0.58; H -1.66 -0.12 0.19; Al 2.32 1.32 1.50; H 3.83 0.78 1.35; H 1.98 2.46 2.57; H 1.74 1.64 0.04"}, {"no_saddle_in_DFT": "The potential has one between an intermediate with both the old and the new bonds and the products' complex. DFT converged one from it, but its descents didn't reach those minima.", "electronic_energy_of_the_potentials_saddle_over_the_free_reactants_kJ_mol": {"ωB97M-V": 38.4, "PW6B95-D3(BJ)": 28.2, "PBE0-D3(BJ)": 28.5, "r²SCAN-D4": 22.2, "range": "16.2 kJ/mol, 55% of their mean size", "signs": "agree"}}], "lowest_complexes_found": [{"what": "the reactants' complex", "enthalpy_over_the_free_reactants_at_298_K_kJ_mol": {"ωB97M-V": -97.2, "PW6B95-D3(BJ)": -105.3, "PBE0-D3(BJ)": -102.0, "r²SCAN-D4": -94.2, "range": "11.1 kJ/mol, 11% of their mean size", "signs": "agree"}, "entropy_at_298_K_J_mol_K": -157.0, "parting": ["W–C 2.25 Å, order 0.53; summed over that group's 5 donor atoms, 2.49", "Al–H 1.62 Å, order 0.94"], "forming": ["W–H 3.56 Å, order 0.00", "Al–C 2.90 Å, order 0.05"], "other_bonds_between_the_two": ["W–Al 2.86 Å, order 0.39", "H–Al 2.02 Å, order 0.17"], "charge_on_the_first_reactants_atoms_e": 0.43}, {"what": "an intermediate with both the old and the new bonds", "enthalpy_over_the_free_reactants_at_298_K_kJ_mol": {"ωB97M-V": -9.2, "PW6B95-D3(BJ)": -10.8, "PBE0-D3(BJ)": -22.7, "r²SCAN-D4": -19.4, "range": "13.5 kJ/mol, 87% of their mean size", "signs": "agree"}, "entropy_at_298_K_J_mol_K": -155.7, "parting": ["W–C 2.24 Å, order 0.76; summed over that group's 5 donor atoms, 2.41", "Al–H 1.78 Å, order 0.28"], "forming": ["W–H 1.74 Å, order 0.66", "Al–C 1.96 Å, order 0.90; summed over that group's 5 donor atoms, 1.01"], "other_bonds_between_the_two": ["W–Al 3.06 Å, order 0.24"], "charge_on_the_first_reactants_atoms_e": 0.17}]}, {"whole_spin": "triplet", "tries": 296, "path": "The lowest found. A lower one may exist.", "stages": [{"saddle_between": "the reactants' complex and an intermediate with both the old and the new bonds, by descents on the potential, whose saddle is like this one", "imaginary_mode_cm-1": "115i", "enthalpy_over_the_free_reactants_at_298_K_kJ_mol": {"ωB97M-V": 87.9, "PW6B95-D3(BJ)": 86.4, "PBE0-D3(BJ)": 68.1, "r²SCAN-D4": 56.3, "range": "31.6 kJ/mol, 42% of their mean size", "signs": "agree"}, "of_which_zero_point_kJ_mol": 4.6, "entropy_at_298_K_J_mol_K": -134.9, "parting": ["W–C 2.22 Å, order 0.68; summed over that group's 5 donor atoms, 1.48", "Al–H 1.76 Å, order 0.45"], "forming": ["W–H 1.80 Å, order 0.52", "Al–C 2.73 Å, order 0.16; summed over that group's 5 donor atoms, 0.24"], "other_bonds_between_the_two": ["W–Al 2.65 Å, order 0.51", "H–Al 1.80 Å, order 0.38"], "charge_on_the_first_reactants_atoms_e": 0.1, "spin_on_them": 1.94, "structure_Å": "W 0.00 0.00 0.00; C 1.61 0.69 -1.37; H 2.20 1.46 -0.86; C 0.39 0.98 -2.09; H -0.05 1.97 -2.16; C 0.34 0.04 -3.21; H -0.44 0.02 -3.98; C 1.44 -0.83 -3.12; H 1.63 -1.68 -3.79; C 2.23 -0.45 -2.04; H 3.16 -0.94 -1.72; C 1.78 -0.58 1.42; H 2.81 -0.30 1.20; C 0.85 0.17 2.19; H 1.04 1.13 2.67; C -0.38 -0.56 2.24; H -1.29 -0.24 2.74; C -0.21 -1.75 1.49; H -0.96 -2.52 1.33; C 1.13 -1.77 0.98; H 1.57 -2.55 0.36; H -0.07 1.68 0.37; H -0.79 -1.18 -1.08; Al -2.09 -0.07 -1.63; H -2.41 1.06 -2.70; H -3.21 -1.19 -1.50; H -1.69 0.63 -0.07"}, {"no_barrier": "On the potential the free products can fall together into an intermediate with both the old and the new bonds with no barrier. ωB97X-D3(BJ) single points at 22 places on that approach, from -5 to -177 kJ/mol over those molecules in their lowest spins, show none over 4 kJ/mol, though one between two of them wouldn't show, and that functional and basis tend to bind more than ωB97M-V does."}]}], "rates": {"whole_spin": "singlet", "°C": [100, 200, 300, 400], "log10_rate_constant_cm3_per_molecule_and_s": {"ωB97M-V": [-38.4, -31.2, -26.6, -23.3], "PW6B95-D3(BJ)": [-40.2, -32.7, -27.8, -24.3], "PBE0-D3(BJ)": [-38.6, -31.5, -26.7, -23.4], "r²SCAN-D4": [-36.8, -30.0, -25.5, -22.4], "range": [3.4, 2.7, 2.3, 1.9]}, "ωB97M-V_log10_chance_per_collision": [-29.0, -21.9, -17.3, -14.0], "ωB97M-V_limited_at_300_°C_by": "the products' parting, so this is only a ceiling, and the need to line up can make the real rate far lower", "ωB97M-V_tunnelling_factor_at_the_highest_saddle": [1.0, 1.0, 1.0, 1.0]}, "doubts": ["An open 5d shell has strong spin–orbit coupling, which is left out, and can move these energies by tens of kJ/mol.", "Some of these results are doubtful; see the notes after them."], "notes_on_the_results": {"doubts": ["WH3Cp is lower as a singlet in PW6B95-D3(BJ) (13 kJ/mol), but every method's values are for the triplet.", "A stage of the singlet path has no saddle in DFT, and its rate takes that stage to be no bottleneck.", "The rate is the singlet path's, which the products in their lowest spins can reach only by a change of spin. That crossing wasn't calculated, and can make it far slower, unless they can first form in that spin at little cost."]}, "run_times": ["search over shapes, conformers and spins, with the learned potential OrbMol-v2, 4 runs (4 to 23 atoms): 13 to 240 s each on 4 vCPUs (AMD EPYC, Intel Xeon).", "ωB97X-D3(BJ) relaxations and vibrations, and single points in four functionals, in PySCF, 2 runs (14 to 23 atoms): 1,373 to 2,770 s each on 8 vCPUs (AMD EPYC, Intel Xeon).", "ωB97X-D3(BJ) relaxations and vibrations, and single points in four functionals, in PySCF, 2 runs (4 to 13 atoms): 15 to 369 s each on 4 vCPUs (AMD EPYC, Intel Xeon).", "search for a reaction's path, with the learned potential OrbMol-v2, 3 runs (27 atoms): 711 to 3,114 s each on 16 vCPUs (AMD EPYC, Intel Xeon).", "ωB97X-D3(BJ) saddle search and vibrations, and single points in four functionals, in PySCF, 3 runs (27 atoms): 5,793 to 7,717 s each on 8 vCPUs (AMD EPYC).", "ωB97X-D3(BJ) relaxation of a complex, its vibrations, and single points in four functionals, in PySCF, 2 runs (27 atoms): 4,967 to 5,161 s each on 8 vCPUs (AMD EPYC).", "ωB97X-D3(BJ) single points along a path, in PySCF (27 atoms): 2,644 s on 8 vCPUs (AMD EPYC)."]}